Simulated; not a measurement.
{"formula": "Ba3Sr2Si2N6", "space_group": "C2/c", "property": "infrared spectrum", "method": {"name": "r²SCAN, from the harmonic vibrations at Γ and the Born charges", "program": "dft", "known_error": "In our tests of r²SCAN on 200 measured infrared and Raman lines of 41 crystals, half of the frequencies were within 1.6% and nine in ten within 7%, soft ones worst, but no intensity was compared with a measurement."}, "notes": ["By symmetry, the optical modes are 19Ag + 20Bg, seen in Raman spectra alone; and 18Au + 18Bu, seen in infrared spectra alone.", "Only a few kinds of bond are examined in naming a mode's motion, so it may also stretch others.", "The lines are at their harmonic, transverse frequencies. Stability away from Γ wasn't calculated. Intensities are areas, averaged over directions and for a mole of the formula as it's written. A relative one has the largest as 100, and is null where symmetry forbids the line. Brackets give the direction of the field that is absorbed. Only the main shares of the kinetic energy are given.", "The remaining notes are on the crystal's structure and ground state.", "The gap in r²SCAN is typically 20 to 30% too narrow, by our tests."], "structure": {"cell": {"a": 10.289, "b": 6.895, "c": 13.564, "beta": 100.5}, "sites": [["Ba", "4e", 0, 0.1032, 0.25], ["Ba", "8f", 0.0576, 0.2336, 0.9918], ["Sr", "8f", 0.1548, 0.4377, 0.7128], ["Si", "8f", 0.2235, 0.3561, 0.4241], ["N", "8f", 0.0683, 0.4482, 0.3744], ["N", "8f", 0.1601, 0.0841, 0.6509], ["N", "8f", 0.2168, 0.0943, 0.4447]], "relaxed_in": "r²SCAN", "starting_structure": "a guess, made by putting other elements into another crystal's structure, and relaxing or resizing it with learned potentials"}, "values": {"infrared_active_lines": 36, "strongest_line_cm-1": 776, "its_intensity_km_per_mol": 2386, "total_intensity_km_per_mol": 13812, "highest_polar_longitudinal_frequency_cm-1": 853, "lines": [{"frequency_cm-1": 50, "symmetry": "Au (∥ b)", "relative_intensity": 0, "raman_active": false, "kinetic_energy": "Ba 94%"}, {"frequency_cm-1": 52, "symmetry": "Bu (⊥ b)", "relative_intensity": 0, "raman_active": false, "kinetic_energy": "Ba 90%"}, {"frequency_cm-1": 53, "symmetry": "Bg", "relative_intensity": null, "raman_active": true, "kinetic_energy": "Ba 66%, Sr 29%"}, {"frequency_cm-1": 65, "symmetry": "Ag", "relative_intensity": null, "raman_active": true, "kinetic_energy": "Sr 51%, Ba 41%"}, {"frequency_cm-1": 65, "symmetry": "Bu (⊥ b)", "relative_intensity": 1, "raman_active": false, "kinetic_energy": "Ba 82%"}, {"frequency_cm-1": 79, "symmetry": "Ag", "relative_intensity": null, "raman_active": true, "kinetic_energy": "Ba 97%"}, {"frequency_cm-1": 81, "symmetry": "Au (∥ b)", "relative_intensity": 3, "raman_active": false, "kinetic_energy": "Ba 77%, Sr 18%"}, {"frequency_cm-1": 81, "symmetry": "Bg", "relative_intensity": null, "raman_active": true, "kinetic_energy": "Ba 93%"}, {"frequency_cm-1": 86, "symmetry": "Bu (⊥ b)", "relative_intensity": 8, "raman_active": false, "kinetic_energy": "Ba 57%, Sr 21%, N 15%"}, {"frequency_cm-1": 88, "symmetry": "Bg", "relative_intensity": null, "raman_active": true, "kinetic_energy": "Ba 81%"}, {"frequency_cm-1": 93, "symmetry": "Ag", "relative_intensity": null, "raman_active": true, "kinetic_energy": "Ba 98%"}, {"frequency_cm-1": 100, "symmetry": "Bg", "relative_intensity": null, "raman_active": true, "kinetic_energy": "Ba 70%, Sr 22%"}, {"frequency_cm-1": 100, "symmetry": "Au (∥ b)", "relative_intensity": 0, "raman_active": false, "kinetic_energy": "Ba 89%"}, {"frequency_cm-1": 102, "symmetry": "Bg", "relative_intensity": null, "raman_active": true, "kinetic_energy": "Ba 73%, Sr 20%"}, {"frequency_cm-1": 111, "symmetry": "Ag", "relative_intensity": null, "raman_active": true, "kinetic_energy": "Ba 71%, Sr 22%"}, {"frequency_cm-1": 119, "symmetry": "Au (∥ b)", "relative_intensity": 1, "raman_active": false, "kinetic_energy": "Ba 47%, Sr 40%"}, {"frequency_cm-1": 125, "symmetry": "Au (∥ b)", "relative_intensity": 3, "raman_active": false, "kinetic_energy": "Sr 59%, N 20%"}, {"frequency_cm-1": 126, "symmetry": "Bu (⊥ b)", "relative_intensity": 2, "raman_active": false, "kinetic_energy": "Sr 65%, Ba 32%"}, {"frequency_cm-1": 128, "symmetry": "Bg", "relative_intensity": null, "raman_active": true, "kinetic_energy": "Sr 53%, Ba 44%"}, {"frequency_cm-1": 128, "symmetry": "Ag", "relative_intensity": null, "raman_active": true, "kinetic_energy": "Ba 63%, Sr 34%"}, {"frequency_cm-1": 134, "symmetry": "Bu (⊥ b)", "relative_intensity": 8, "raman_active": false, "kinetic_energy": "Ba 42%, Sr 31%, N 15%"}, {"frequency_cm-1": 138, "symmetry": "Bu (⊥ b)", "relative_intensity": 1, "raman_active": false, "kinetic_energy": "Ba 60%, N 17%"}, {"frequency_cm-1": 153, "symmetry": "Au (∥ b)", "relative_intensity": 3, "raman_active": false, "kinetic_energy": "Sr 51%, N 23%, Ba 16%"}, {"frequency_cm-1": 153, "symmetry": "Ag", "relative_intensity": null, "raman_active": true, "kinetic_energy": "Sr 76%, Ba 16%"}, {"frequency_cm-1": 155, "symmetry": "Bg", "relative_intensity": null, "raman_active": true, "kinetic_energy": "Sr 54%, Ba 39%"}, {"frequency_cm-1": 157, "symmetry": "Bg", "relative_intensity": null, "raman_active": true, "kinetic_energy": "Sr 66%, Ba 15%, N 15%"}, {"frequency_cm-1": 173, "symmetry": "Ag", "relative_intensity": null, "raman_active": true, "kinetic_energy": "Sr 94%"}, {"frequency_cm-1": 177, "symmetry": "Bu (⊥ b)", "relative_intensity": 39, "raman_active": false, "kinetic_energy": "N 53%, Si 22%, Sr 18%", "motion": "shifts Si₂N₆ groups"}, {"frequency_cm-1": 189, "symmetry": "Au (∥ b)", "relative_intensity": 4, "raman_active": false, "kinetic_energy": "Sr 50%, N 32%"}, {"frequency_cm-1": 194, "symmetry": "Bg", "relative_intensity": null, "raman_active": true, "kinetic_energy": "N 81%", "motion": "turns Si₂N₆ groups"}, {"frequency_cm-1": 194, "symmetry": "Bu (⊥ b)", "relative_intensity": 1, "raman_active": false, "kinetic_energy": "Sr 37%, N 34%, Si 18%"}, {"frequency_cm-1": 198, "symmetry": "Ag", "relative_intensity": null, "raman_active": true, "kinetic_energy": "N 87%", "motion": "turns Si₂N₆ groups"}, {"frequency_cm-1": 208, "symmetry": "Au (∥ b)", "relative_intensity": 40, "raman_active": false, "kinetic_energy": "Sr 43%, N 37%, Si 18%"}, {"frequency_cm-1": 223, "symmetry": "Bu (⊥ b)", "relative_intensity": 49, "raman_active": false, "kinetic_energy": "Sr 44%, N 34%, Si 18%"}, {"frequency_cm-1": 234, "symmetry": "Ag", "relative_intensity": null, "raman_active": true, "kinetic_energy": "N 76%, Si 19%", "motion": "turns Si₂N₆ groups"}, {"frequency_cm-1": 241, "symmetry": "Bg", "relative_intensity": null, "raman_active": true, "kinetic_energy": "N 64%, Si 21%", "motion": "turns Si₂N₆ groups"}, {"frequency_cm-1": 253, "symmetry": "Au (∥ b)", "relative_intensity": 0, "raman_active": false, "kinetic_energy": "Si 52%, N 43%", "motion": "shifts Si₂N₆ groups"}, {"frequency_cm-1": 258, "symmetry": "Bg", "relative_intensity": null, "raman_active": true, "kinetic_energy": "N 66%, Si 19%", "motion": "turns Si₂N₆ groups"}, {"frequency_cm-1": 267, "symmetry": "Ag", "relative_intensity": null, "raman_active": true, "kinetic_energy": "N 66%, Si 21%", "motion": "turns Si₂N₆ groups"}, {"frequency_cm-1": 285, "symmetry": "Bu (⊥ b)", "relative_intensity": 15, "raman_active": false, "kinetic_energy": "N 91%", "motion": "bends Si₂N₆ groups"}, {"frequency_cm-1": 289, "symmetry": "Au (∥ b)", "relative_intensity": 4, "raman_active": false, "kinetic_energy": "N 91%", "motion": "bends Si₂N₆ groups"}, {"frequency_cm-1": 319, "symmetry": "Bu (⊥ b)", "relative_intensity": 1, "raman_active": false, "kinetic_energy": "N 97%", "motion": "bends Si₂N₆ groups"}, {"frequency_cm-1": 338, "symmetry": "Au (∥ b)", "relative_intensity": 0, "raman_active": false, "kinetic_energy": "N 96%", "motion": "bends Si₂N₆ groups"}, {"frequency_cm-1": 349, "symmetry": "Bg", "relative_intensity": null, "raman_active": true, "kinetic_energy": "N 97%", "motion": "bends Si₂N₆ groups"}, {"frequency_cm-1": 365, "symmetry": "Ag", "relative_intensity": null, "raman_active": true, "kinetic_energy": "N 98%", "motion": "bends Si₂N₆ groups"}, {"frequency_cm-1": 394, "symmetry": "Ag", "relative_intensity": null, "raman_active": true, "kinetic_energy": "N 77%, Si 22%", "motion": "bends Si₂N₆ groups"}, {"frequency_cm-1": 403, "symmetry": "Bu (⊥ b)", "relative_intensity": 5, "raman_active": false, "kinetic_energy": "N 91%", "motion": "bends Si₂N₆ groups"}, {"frequency_cm-1": 408, "symmetry": "Au (∥ b)", "relative_intensity": 9, "raman_active": false, "kinetic_energy": "N 94%", "motion": "bends Si₂N₆ groups"}, {"frequency_cm-1": 409, "symmetry": "Bg", "relative_intensity": null, "raman_active": true, "kinetic_energy": "N 67%, Si 30%", "motion": "bends Si₂N₆ groups"}, {"frequency_cm-1": 428, "symmetry": "Bg", "relative_intensity": null, "raman_active": true, "kinetic_energy": "N 60%, Si 38%", "motion": "bends Si₂N₆ groups"}, {"frequency_cm-1": 430, "symmetry": "Ag", "relative_intensity": null, "raman_active": true, "kinetic_energy": "N 55%, Si 44%", "motion": "bends Si₂N₆ groups"}, {"frequency_cm-1": 459, "symmetry": "Bg", "relative_intensity": null, "raman_active": true, "kinetic_energy": "Si 65%, N 34%", "motion": "bends Si₂N₆ groups"}, {"frequency_cm-1": 461, "symmetry": "Ag", "relative_intensity": null, "raman_active": true, "kinetic_energy": "Si 63%, N 37%", "motion": "bends Si₂N₆ groups"}, {"frequency_cm-1": 465, "symmetry": "Bu (⊥ b)", "relative_intensity": 23, "raman_active": false, "kinetic_energy": "N 86%", "motion": "bends Si₂N₆ groups"}, {"frequency_cm-1": 468, "symmetry": "Au (∥ b)", "relative_intensity": 5, "raman_active": false, "kinetic_energy": "N 94%", "motion": "bends Si₂N₆ groups"}, {"frequency_cm-1": 515, "symmetry": "Bu (⊥ b)", "relative_intensity": 13, "raman_active": false, "kinetic_energy": "N 74%, Si 25%", "motion": "bends Si₂N₆ groups"}, {"frequency_cm-1": 517, "symmetry": "Au (∥ b)", "relative_intensity": 0, "raman_active": false, "kinetic_energy": "N 73%, Si 26%", "motion": "bends Si₂N₆ groups"}, {"frequency_cm-1": 550, "symmetry": "Ag", "relative_intensity": null, "raman_active": true, "kinetic_energy": "N 60%, Si 40%", "motion": "stretches Si–Si"}, {"frequency_cm-1": 561, "symmetry": "Bg", "relative_intensity": null, "raman_active": true, "kinetic_energy": "N 65%, Si 34%", "motion": "stretches Si–Si"}, {"frequency_cm-1": 583, "symmetry": "Bg", "relative_intensity": null, "raman_active": true, "kinetic_energy": "N 95%", "motion": "stretches Si–N antisymmetrically"}, {"frequency_cm-1": 585, "symmetry": "Ag", "relative_intensity": null, "raman_active": true, "kinetic_energy": "N 96%", "motion": "stretches Si–N antisymmetrically"}, {"frequency_cm-1": 637, "symmetry": "Bu (⊥ b)", "relative_intensity": 25, "raman_active": false, "kinetic_energy": "N 56%, Si 44%", "motion": "stretches Si–N"}, {"frequency_cm-1": 642, "symmetry": "Au (∥ b)", "relative_intensity": 75, "raman_active": false, "kinetic_energy": "N 52%, Si 48%", "motion": "stretches Si–N"}, {"frequency_cm-1": 691, "symmetry": "Bu (⊥ b)", "relative_intensity": 57, "raman_active": false, "kinetic_energy": "N 53%, Si 46%", "motion": "stretches Si–N"}, {"frequency_cm-1": 702, "symmetry": "Ag", "relative_intensity": null, "raman_active": true, "kinetic_energy": "N 91%", "motion": "stretches Si–N symmetrically"}, {"frequency_cm-1": 704, "symmetry": "Bg", "relative_intensity": null, "raman_active": true, "kinetic_energy": "N 91%", "motion": "stretches Si–N symmetrically"}, {"frequency_cm-1": 712, "symmetry": "Au (∥ b)", "relative_intensity": 5, "raman_active": false, "kinetic_energy": "N 87%", "motion": "stretches Si–N"}, {"frequency_cm-1": 722, "symmetry": "Bu (⊥ b)", "relative_intensity": 64, "raman_active": false, "kinetic_energy": "N 82%, Si 18%", "motion": "stretches Si–N"}, {"frequency_cm-1": 747, "symmetry": "Bg", "relative_intensity": null, "raman_active": true, "kinetic_energy": "N 62%, Si 38%", "motion": "stretches Si–N antisymmetrically"}, {"frequency_cm-1": 750, "symmetry": "Ag", "relative_intensity": null, "raman_active": true, "kinetic_energy": "N 65%, Si 35%", "motion": "stretches Si–N antisymmetrically"}, {"frequency_cm-1": 764, "symmetry": "Au (∥ b)", "relative_intensity": 0, "raman_active": false, "kinetic_energy": "N 60%, Si 40%", "motion": "stretches Si–N antisymmetrically"}, {"frequency_cm-1": 776, "symmetry": "Bu (⊥ b)", "relative_intensity": 100, "raman_active": false, "kinetic_energy": "N 70%, Si 30%", "motion": "stretches Si–N"}, {"frequency_cm-1": 799, "symmetry": "Au (∥ b)", "relative_intensity": 12, "raman_active": false, "kinetic_energy": "N 70%, Si 30%", "motion": "stretches Si–N"}, {"frequency_cm-1": 808, "symmetry": "Bg", "relative_intensity": null, "raman_active": true, "kinetic_energy": "N 70%, Si 30%", "motion": "stretches Si–N symmetrically"}, {"frequency_cm-1": 812, "symmetry": "Ag", "relative_intensity": null, "raman_active": true, "kinetic_energy": "N 70%, Si 30%", "motion": "stretches Si–N"}]}, "ground_state": {"method": "r²SCAN", "program": "dft", "energy_above_hull_meV_per_atom": 0, "magnetic_order": "none"}, "notes_on_the_results": {"notes": ["The Born charges, as means over directions and each element's atoms, are 2.65 for Ba, 2.35 for Sr, 2.57 for Si and −2.96 for N. A line's dipole needn't follow from the mean Born charges, since their principal values run from 2.15 to 3.12 for Ba, from 1.66 to 2.87 for Sr, from 1.43 to 3.30 for Si and from −4.05 to −2.23 for N."]}, "run_times": {"this_property": ["r²SCAN DFPT Γ-point phonons, permittivity and Born charges with their ground state (26 atoms, 32 k-points, further k-points of its own for the field's response): 65 s on 16 vCPUs (AMD EPYC)."]}}